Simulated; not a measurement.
{"title": "Diffusion of Ru through TiSi₂, as an interstitial", "series": ["Guests in TiSi₂, between the sites", "Ru in silicides, between the sites"], "method": "Plane-wave PAW DFT in our DFT code, in a neutral periodic cell of the ideal crystal, of fixed size, at 0 K, with no zero-point energy or spin–orbit coupling. The learned potential PET-OMat-S 1.0 proposed starting structures, and gives none of the values. r²SCAN relaxed them with quicker settings: a 2×2×2 k-mesh, a smearing of 0.2 eV, coarser grids, larger cores for a host's late metals, and plane waves that fade out around 390 eV. r²SCAN's energies are single points at those structures, on a 6×6×5 mesh (interpolated from a coarser one) with that cutoff at 450 eV and a search for lower electronic and magnetic states, and are extrapolated from a smearing of 0.1 eV to none. PBEsol, RPBE and optB86b-vdW gave single points on the coarse mesh, with spin only where r²SCAN has moments and with those structures stretched to each one's own lattice, and take r²SCAN's correction for the mesh.", "search": "The potential found 10 forms and tried 55 paths between them. r²SCAN then made 21 relaxations, screened the saddles that could matter by single points, and made 19 climbing-image elastic bands, from bent starts. No saddle's vibrations were calculated. The search lets the guest push out a host atom that stays near, but adds no other defect to the ideal crystal. This is diffusion through the perfect lattice, while in a real film grain boundaries are often much faster.", "definitions": "The migration barrier is the highest saddle of the lowest path found on which the guest can travel without end, over the defect's lowest form. The highest saddle over the guest's own element is the solution energy plus the barrier. The guest comes from hexagonal close-packed Ru. A relaxation volume is by how much the defect would swell the crystal at a fixed shape (which the bulk modulus also assumes), and directions are on the conventional cell's three axes.", "known_errors": "Interstitials' barriers in compounds haven't been checked against measurements. In tests, a final mesh 1.6 times as dense moved 9 barriers by 0.01 eV on average (0.4% of their size, and 0.03 eV at most), and 21 vacancies' formation energies by 0.03 eV on average (1.4% of their size, and 0.13 eV at most). Cells of twice the size moved 14 barriers by 0.09 eV on average (3.0% of their size, and 0.39 eV at most), and 12 vacancies' formation energies by 0.07 eV on average (2.3% of their size, and 0.29 eV at most). VASP in our DFT code's place moved 7 barriers by 0.01 eV on average (0.3% of their size, and 0.02 eV at most), and 4 vacancies' formation energies by 0.01 eV on average (0.3% of their size, and 0.02 eV at most). The search can miss a lower path or form. Of 53 routes that a test searched again, twice as hard and with other potentials, 4 ended with a saddle or a resting form over 0.1 eV lower, and 2 with one that much higher, by up to 23% of the barrier. ", "host": {"name": "TiSi₂", "structure": "the C54 phase", "space_group": "Fddd (70)", "r²SCAN lattice constants, Å": [4.779, 8.227, 8.523], "r²SCAN bulk modulus, GPa": 151, "supercell": "96 sites, at least 11.85 Å from their images", "formation energy, eV per atom": {"r²SCAN": -0.53, "PBEsol": -0.67, "RPBE": -0.52, "optB86b-vdW": -0.55}, "r²SCAN mean Bader charges, e": {"Ti": 1.25, "Si": -0.62}, "r²SCAN chemical potentials, in eV from the pure elements'": {"Ti-rich": {"Ti": 0.0, "Si": -0.79}, "Si-rich": {"Ti": -1.59, "Si": 0.0}}}, "values": {"migration barrier, eV": {"r²SCAN": 0.4, "PBEsol": 0.36, "RPBE": 0.41, "optB86b-vdW": 0.39}, "solution energy, eV": {"r²SCAN": 2.26, "PBEsol": 2.65, "RPBE": 2.24, "optB86b-vdW": 2.37}, "highest saddle over the guest's own element, eV": {"r²SCAN": 2.66, "PBEsol": 3.02, "RPBE": 2.64, "optB86b-vdW": 2.76}, "directions": "That barrier is for travel along [1 1 0] or any equivalent.", "migration barrier in all three dimensions, eV": {"r²SCAN": 0.53, "PBEsol": 0.45, "RPBE": 0.48, "optB86b-vdW": 0.49}, "agreement": "r²SCAN, PBEsol, RPBE and optB86b-vdW put the migration barrier from 0.36 to 0.41 eV, a spread of 12% of r²SCAN's value."}, "rates": {"about": "Each is log₁₀ of a rate in s⁻¹, as ν exp(−E/kT) with that functional's energy. ν is 2.6 THz, the frequency in a sine-shaped well of the limiting hop's r²SCAN height, length and mass. That leaves out the entropy and the number of equivalent hops, which can add two or more decades, and an error of 0.1 eV is 0.75 decades at 400 °C.", "one interstitial's passages over the highest saddle": {"100 °C": {"r²SCAN": 7.0, "PBEsol": 7.5, "RPBE": 6.9, "optB86b-vdW": 7.1}, "400 °C": {"r²SCAN": 9.4, "PBEsol": 9.7, "RPBE": 9.4, "optB86b-vdW": 9.5}, "800 °C": {"r²SCAN": 10.5, "PBEsol": 10.7, "RPBE": 10.5, "optB86b-vdW": 10.6}}}, "the lowest form, in r²SCAN": {"form": "The guest lies off the sites, 1.33 Å from the nearest. Empty or shared site: Si (1.3 Å from the guest). An atom of Si lies off the sites, 2.25 Å from the guest.", "guest's nearest atoms' distances, Å": {"Si": [2.2, 2.25, 2.27, 2.3], "Ti": [2.55, 2.64, 2.65, 2.83]}, "guest's Bader charge, e": -2.1, "guest's Bader volume, Å³": 20.0, "guest's moment, μB": 0.0, "relaxation volume, Å³": 25.5, "atoms around the guest (x y z from it, Å)": "Si 1.82 0.84 0.91; Si -1.86 -0.11 1.25; Si 0.30 -1.47 -1.70; Si 0.09 1.63 -1.62; Ti 1.45 -2.00 0.64; Ti -1.05 2.33 0.66; Ti -2.19 0.10 -1.48; Ti 0.21 0.16 2.82; Ti 2.54 0.12 -1.49; Si -1.01 -3.23 0.61"}, "the highest saddle, in r²SCAN": {"on a hop in which": "the guest moves 1.47 Å and an atom of Si moves 1.17 Å", "guest's nearest atoms' distances, Å": {"Si": [2.28, 2.28, 2.38, 2.43, 2.94], "Ti": [2.5, 2.52, 2.95]}, "guest's Bader charge, e": -1.39, "guest's Bader volume, Å³": 18.7, "guest's moment, μB": 0.0, "relaxation volume, Å³": 22.1, "atoms around the guest (x y z from it, Å)": "Si -1.66 0.40 1.51; Si 0.99 -1.18 -1.69; Si 1.69 1.40 0.92; Si 0.37 1.97 -1.37; Ti 1.75 -1.56 0.88; Ti -2.05 0.69 -1.29; Si -0.74 -2.72 0.85; Ti -0.79 2.71 0.84; Ti 0.42 0.58 3.00; Ti 2.81 0.57 -1.28; Si -1.93 -2.21 -1.27"}, "path": {"about": "Energies here are r²SCAN's with the quicker settings, over form A, which is the lowest with the final ones. These hops can be repeated without end, and each round advances the guest by 2.38 Å along [1 1 0] on average.", "forms": {"A": {"energy, eV": 0.0, "form": "The guest lies off the sites, 1.33 Å from the nearest. Empty or shared site: Si (1.3 Å from the guest). An atom of Si lies off the sites, 2.25 Å from the guest."}, "B": {"energy, eV": 0.16, "form": "The guest lies off the sites, 1.26 Å from the nearest. Empty or shared sites: Si (1.3 Å from the guest), Si (1.3 Å from the guest). An atom of Si (2.3 Å from the guest) lies off the sites, 2.26 Å from an atom of Si. An atom of Si (2.3 Å from the guest) lies off the sites, 2.26 Å from an atom of Si."}}, "hops": [{"from": "A", "to": "B", "in which": "the guest moves 1.47 Å and an atom of Si moves 1.17 Å", "top, eV": 0.37}, {"from": "B", "to": "A", "in which": "the guest moves 1.47 Å and an atom of Si moves 1.17 Å", "top, eV": 0.37}, {"from": "A", "to": "A", "in which": "an atom of Si moves 0.71 Å and an atom of Si moves 0.71 Å", "top, eV": 0.03}]}, "run_times": ["r²SCAN relaxation of the perfect supercell, in our DFT code (96 atoms): 31 s on 16 vCPUs (AMD EPYC).", "r²SCAN single points at the full cutoff, on the fine mesh with a search for lower electronic states, and on the coarse mesh, in our DFT code, 5 runs (96 to 97 atoms): 315 to 517 s each on 16 vCPUs (AMD EPYC).", "single points in PBEsol, RPBE, optB86b-vdW, in our DFT code, 2 runs (96 to 97 atoms): 58 to 374 s each on 8 vCPUs (AMD EPYC, Intel Xeon).", "relaxations of a reference crystal or molecule in each functional, in our DFT code, 8 runs (2 to 8 atoms): 6 to 98 s each on 8 vCPUs (AMD EPYC).", "a search for forms and paths with the learned potential PET-OMat-S 1.0, which only proposes structures (97 atoms): 536 s on 8 vCPUs (AMD EPYC).", "a stretch of the search for the lowest path, which is many r²SCAN relaxations and elastic bands, in our DFT code, 2 runs (97 atoms): 774 to 2,794 s each on 16 vCPUs (AMD EPYC)."]}